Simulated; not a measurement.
{"material": "I4/mmm Pt₂Si(100) on F-43m NbRuSb(100)", "family": "metals on semiconductors and insulators", "design": {"substrate": "NbRuSb", "film": "Pt2Si", "fit": 1}, "method": "One abrupt interface between two stoichiometric slabs in vacuum, at 0 K, with the film strained to the substrate. Each crystal was relaxed beforehand in r²SCAN+rVV10 in VASP. The learned potential PET-MAD ranked its faces and endings, and with D3 chose the arrangement, and but for a ferromagnet set the film's thinning and inner displacements and each slab's far face, which DFT holds as they are. r²SCAN+rVV10 in our DFT code (PAW, 480 eV, dipole correction) relaxed up to 6 Å on each side of the interface, and the same atoms of each slab alone, for up to three pairs of endings. The values are those of the pair with the highest work of separation less what its two cuts cost in the potential. Band edges are those of the unstrained bulk crystals in HSE06, plus any spin–orbit shift from r²SCAN in VASP, lined up by the atoms' potentials in each slab's middle, and followed to the interface along any field there.", "check_against_measurements": {"summary": "The barriers were compared with published measurements on 249 pairs, whatever face was measured and with a pair's two barriers related by its measured gap, and were 0.45 eV off for electrons and 0.53 for holes (root mean square), with the largest misses on wide gaps. Their differences between two substrates under one metal beat predicting none, though for electrons only narrowly without the gaps of over 5 eV, but those between two metals on one substrate didn't: they were 0.44 eV off against 0.38, though 70% of those measured at 0.2 eV or more had the right sign. The works were compared with those of 62 pairs, mostly from liquid drops on ceramics or glass and then raised by 28% (the median by which the solid metals' calculated surface energies exceed their liquids' measured surface tensions), and were 0.76 J/m² too high on average, most of all on nitrides, SiC and diamond, and their differences were worse than predicting none (1.04 against 0.54 J/m²). The dipole is unchecked. Where two metals' barriers were calculated to differ by 0.65 eV or more, the measured difference was typically a third of that, so a ranking of metals is the calculation's, and may not hold in real contacts. The 25 electron barriers that were calculated at 0.6 eV or less, with 1.5 eV or more for holes, were 0.5 eV too low on average. About a fifth of the library was added after this comparison: most of its magnets, ordered alloys and semimetals, every crystal of over 24 atoms, and those with Pr, Nd or a noble gas. Eleven electron barriers with those metals, seven of them Cr's, were then 0.77 eV off, or 0.43 without Cr on BN, which was 2.2 eV too low. Three more were stopped unfinished.", "properties": {"electron barrier": {"bar": "missed, with an error in a change of substrate of 0.63 eV, against a bar of 0.40 and 1.31 for predicting no change", "least_change_taken_as_resolved": "0.65 eV"}, "hole barrier": {"bar": "missed, with an error in a change of substrate of 0.80 eV, against a bar of 0.40 and 1.71 for predicting no change", "least_change_taken_as_resolved": "0.8 eV"}}, "failed": {"a barrier's change between two metals on one substrate": "an error of 0.44 eV, against a bar of 0.40 and 0.38 for predicting no change", "work of separation": "an error in a change of 1.04 J/m², against a bar of 0.45 and 0.54 for predicting no change"}}, "known_limit": "Against measurements of liquid metals on crystals with a gap, this method's works of separation did worse than predicting no change. They are those of ideal, clean faces, and can be many times the measured ones, above all on diamond, SiC and nitrides. Our DFT code often warns that a k-mesh, which is shifted off Γ, lacks the crystal's symmetry. For 107 bulk crystals with that warning, the HSE06 gaps were within 0.1 eV of VASP's. Its effect on the slabs is untested.", "warnings": ["Nothing tests whether the two crystals would react, or whether this interface could be grown. Other faces, endings or oxygen contents can give very different values."], "caution": "Some of these results are doubtful; see the notes after them.", "substrate": {"formula": "NbRuSb", "space_group": "F-43m", "lattice_lengths_A": [6.15, 6.15, 6.15], "face": "(100)", "cells_in_the_ending": 2, "outer_planes_before_relaxing": "Ru, Nb₂Sb₂ at 1.5 Å", "hse06_gap_eV": 0.99, "spin_orbit_coupling_included": true, "bare_ionisation_energy_eV": 4.56, "bare_electron_affinity_eV": 3.56}, "film": {"formula": "Pt2Si", "space_group": "I4/mmm", "lattice_lengths_A": [3.938, 3.938, 5.954], "face": "(100)", "cells_in_the_ending": 1, "outer_planes_before_relaxing": "Pt₂Si, Pt₂Si at 2.0 Å", "bare_work_function_eV": 5.41}, "fit": "3 cells of Pt₂Si(100) on 4 of NbRuSb(100), with [001] along [001], in 75.6 Å² and 150 atoms; the film is strained by +4.1% and +3.3% in the plane and −4.8% along its normal", "values": {"electron_barrier_eV": 0.21, "hole_barrier_eV": 0.78, "work_of_separation_J_per_m2": 2.69, "shortest_distance_across_A": 2.48, "interface_dipole_eV": 1.64}, "standard_errors": {"electron_barrier_eV": 0.2, "hole_barrier_eV": 0.2}, "definitions": {"electron_barrier_eV": "The substrate's conduction edge less the Fermi level.", "hole_barrier_eV": "The Fermi level less the substrate's valence edge.", "work_of_separation_J_per_m2": "The energy to part the interface into two relaxed slabs, with the film still strained.", "shortest_distance_across_A": "The shortest distance between an atom of the substrate and one of the film.", "interface_dipole_eV": "How far joining raises the film's levels against the substrate's, from where a common vacuum level puts them.", "standard_errors": "Rough allowances for tied endings, a field in a slab or charge in r²SCAN's bands. They aren't statistical, and leave out the method's own error."}, "search": ["the learned potential PET-MAD, with D3's dispersion, relaxed 32 placings, and has a work of separation of 2.66 J/m² for this one", "NbRuSb(100) is made neutral by a partly filled outer plane, and ends, before relaxing and in 2 cells of its face, in Ru, Nb₂Sb₂ at 1.5 Å", "Pt₂Si ends, before relaxing and in one cell of its face, in Pt₂Si, Pt₂Si at 2.0 Å"], "other_endings": [], "bonding": "shortest distance across 2.48 Å (Si–Ru, the film's atom first); contacts within 1.17 times their covalent radii and 0.7 Å of both atoms' shortest: Si–Ru 2.6 per nm² at 2.48–2.55 Å, Pt–Sb 4.0 per nm² at 2.61–3.10 Å, Pt–Nb 7.9 per nm² at 2.61–3.33 Å, Pt–Ru 10.6 per nm² at 2.67–3.20 Å, Si–Nb 4.0 per nm² at 2.69–3.14 Å, Si–Sb 2.6 per nm² at 2.75–2.87 Å", "structure": {"cell_A": [[4.349, 4.349, 0.0], [-8.697, 8.697, 0.0], [0.0, 0.0, 48.0]], "symbols": "Ru Nb Sb Nb Sb Ru Ru Nb Sb Nb Sb Ru Ru Nb Sb Nb Sb Ru Ru Nb Sb Nb Sb Ru Ru Nb Sb Nb Sb Ru Ru Nb Sb Nb Sb Ru Ru Nb Sb Nb Sb Ru Ru Nb Sb Nb Sb Ru Ru Nb Sb Nb Sb Ru Ru Nb Sb Nb Sb Ru Ru Nb Sb Nb Sb Ru Ru Nb Sb Nb Sb Ru Ru Nb Sb Nb Sb Ru Ru Nb Sb Nb Sb Ru Ru Nb Sb Nb Sb Ru Ru Nb Sb Nb Sb Ru Pt Pt Si Pt Pt Si Pt Pt Si Pt Pt Si Pt Pt Si Pt Pt Si Pt Pt Si Pt Pt Si Pt Pt Si Pt Pt Si Pt Pt Si Pt Pt Si Pt Pt Si Pt Pt Si Pt Pt Si Pt Pt Si Pt Pt Si Pt Pt Si", "substrate_atoms": 96, "positions_from_the_learned_potential_A": [[2.18, 4.36, 6.77], [2.18, 2.33, 8.08], [-0.25, 4.35, 7.79], [2.17, 6.37, 8.08], [-8.45, 8.7, 7.8], [0.0, 2.18, 9.51], [0.0, 6.53, 9.51], [-4.33, 4.35, 11.01], [2.18, 6.52, 11.06], [-0.01, 4.35, 11.01], [2.18, 2.18, 11.06], [2.17, 4.35, 12.56], [-2.17, 4.35, 12.56], [2.17, 2.17, 14.1], [0.0, 4.35, 14.1], [2.17, 6.52, 14.1], [0.0, 0.0, 14.1], [-0.0, 2.17, 15.63], [-0.0, 6.52, 15.63], [-4.35, 4.35, 17.17], [2.17, 6.52, 17.17], [0.0, 4.35, 17.17], [2.17, 2.17, 17.17], [2.17, 4.35, 18.71], [-2.17, 4.35, 18.71], [-2.17, 6.52, 20.25], [0.0, 4.35, 20.25], [-2.17, 2.17, 20.25], [0.0, 0.0, 20.25], [0.0, 2.17, 21.78], [0.0, 6.52, 21.78], [-4.35, 4.35, 23.32], [2.17, 6.52, 23.32], [0.0, 4.35, 23.32], [2.17, 2.17, 23.32], [2.17, 4.35, 24.86], [-2.17, 4.35, 24.86], [-2.17, 6.53, 26.38], [0.0, 4.36, 26.39], [2.18, 6.52, 26.38], [-4.35, 13.02, 26.39], [-0.04, 2.14, 27.86], [0.02, 6.56, 27.94], [4.31, 4.37, 29.52], [2.21, 6.48, 29.52], [0.1, 4.31, 29.47], [2.14, 2.24, 29.31], [-1.96, 4.34, 30.9], [-2.17, 8.71, 6.77], [-2.17, 6.68, 8.08], [-4.59, 8.7, 7.79], [-2.17, 10.72, 8.08], [-4.1, 4.35, 7.8], [-4.35, 6.53, 9.51], [-4.35, 10.87, 9.51], [-8.68, 8.7, 11.01], [-2.17, 10.86, 11.06], [-4.36, 8.7, 11.01], [-2.17, 6.53, 11.06], [-2.17, 8.7, 12.56], [-6.52, 8.7, 12.56], [-2.17, 6.52, 14.1], [-4.35, 8.7, 14.1], [-2.17, 10.87, 14.1], [-4.35, 4.35, 14.1], [-4.35, 6.52, 15.63], [-4.35, 10.87, 15.63], [0.0, 0.0, 17.17], [-2.17, 10.87, 17.17], [-4.35, 8.7, 17.17], [-2.17, 6.52, 17.17], [-2.17, 8.7, 18.71], [-6.52, 8.7, 18.71], [2.17, 2.17, 20.25], [-4.35, 8.7, 20.25], [-6.52, 6.52, 20.25], [-4.35, 4.35, 20.25], [-4.35, 6.52, 21.78], [-4.35, 10.87, 21.78], [0.0, 0.0, 23.32], [-2.17, 10.87, 23.32], [-4.35, 8.7, 23.32], [-2.17, 6.52, 23.32], [-2.17, 8.7, 24.86], [-6.52, 8.7, 24.86], [-6.53, 10.86, 26.33], [-4.35, 8.69, 26.41], [-2.18, 10.87, 26.38], [-4.34, 4.36, 26.38], [-4.33, 6.53, 27.95], [-4.31, 10.86, 27.93], [-4.28, 4.33, 29.44], [-6.48, 6.61, 29.42], [-4.38, 8.75, 29.6], [-2.17, 6.48, 29.43], [-6.62, 8.9, 30.92], [-4.47, 12.18, 41.17], [-6.89, 9.76, 41.16], [-0.61, 1.55, 41.23], [0.54, 2.69, 39.36], [2.6, 4.75, 39.36], [-5.68, 10.97, 39.49], [-4.57, 12.07, 37.52], [-6.79, 9.86, 37.52], [-0.61, 1.55, 37.53], [0.5, 2.63, 35.65], [2.64, 4.78, 35.66], [-5.69, 11.0, 35.64], [-4.6, 12.14, 33.74], [-6.85, 9.8, 33.79], [-0.65, 1.51, 33.64], [0.53, 2.67, 31.89], [2.58, 4.69, 31.63], [-5.68, 10.89, 32.01], [1.33, 6.38, 41.17], [-1.09, 3.96, 41.16], [-3.51, 4.45, 41.23], [-2.36, 5.59, 39.36], [-0.3, 7.65, 39.36], [0.12, 5.17, 39.49], [1.22, 6.28, 37.52], [-0.99, 4.06, 37.52], [-3.51, 4.45, 37.53], [-2.27, 5.55, 35.73], [-0.26, 7.72, 35.61], [0.17, 5.15, 35.65], [1.3, 6.28, 33.78], [-0.98, 4.0, 33.8], [-3.36, 4.43, 33.75], [-2.15, 6.35, 32.73], [-0.07, 7.8, 31.9], [0.05, 5.26, 32.02], [-1.57, 9.28, 41.17], [-3.99, 6.86, 41.16], [-6.41, 7.35, 41.23], [-5.26, 8.49, 39.36], [-3.2, 10.55, 39.36], [-2.78, 8.07, 39.49], [-1.67, 9.17, 37.52], [-3.89, 6.96, 37.52], [-6.41, 7.34, 37.53], [-5.32, 8.55, 35.71], [-3.16, 10.62, 35.61], [-2.85, 8.04, 35.63], [-1.9, 9.02, 33.71], [-4.34, 6.52, 34.3], [-6.44, 7.4, 33.65], [-4.5, 8.53, 32.55], [-3.25, 10.79, 31.79], [-2.38, 8.41, 31.38]], "relaxed_positions_A": [[2.18, 4.36, 6.77], [2.18, 2.33, 8.08], [-0.25, 4.35, 7.79], [2.17, 6.37, 8.08], [-8.45, 8.7, 7.8], [0.0, 2.18, 9.51], [0.0, 6.53, 9.51], [-4.33, 4.35, 11.01], [2.18, 6.52, 11.06], [-0.01, 4.35, 11.01], [2.18, 2.18, 11.06], [2.17, 4.35, 12.56], [-2.17, 4.35, 12.56], [2.17, 2.17, 14.1], [0.0, 4.35, 14.1], [2.17, 6.52, 14.1], [0.0, 0.0, 14.1], [0.0, 2.17, 15.63], [0.0, 6.52, 15.63], [-4.35, 4.35, 17.17], [2.17, 6.52, 17.17], [0.0, 4.35, 17.17], [2.17, 2.17, 17.17], [2.17, 4.35, 18.71], [-2.17, 4.35, 18.71], [-2.17, 6.52, 20.25], [0.0, 4.35, 20.25], [-2.17, 2.17, 20.25], [0.0, 0.0, 20.25], [0.0, 2.17, 21.78], [0.0, 6.52, 21.78], [-4.35, 4.35, 23.32], [2.17, 6.52, 23.32], [0.0, 4.35, 23.32], [2.17, 2.17, 23.32], [2.17, 4.35, 24.86], [-2.17, 4.35, 24.86], [-2.16, 6.54, 26.39], [-0.01, 4.37, 26.4], [2.17, 6.52, 26.39], [-4.36, 13.02, 26.4], [-0.06, 2.14, 27.87], [0.02, 6.56, 27.96], [4.34, 4.39, 29.55], [2.21, 6.49, 29.52], [0.13, 4.32, 29.52], [2.12, 2.27, 29.3], [-2.0, 4.37, 30.89], [-2.17, 8.71, 6.77], [-2.17, 6.68, 8.08], [-4.59, 8.7, 7.79], [-2.17, 10.72, 8.08], [-4.1, 4.35, 7.8], [-4.35, 6.53, 9.51], [-4.35, 10.87, 9.51], [-8.68, 8.7, 11.01], [-2.17, 10.86, 11.06], [-4.36, 8.7, 11.01], [-2.17, 6.53, 11.06], [-2.17, 8.7, 12.56], [-6.52, 8.7, 12.56], [-2.17, 6.52, 14.1], [-4.35, 8.7, 14.1], [-2.17, 10.87, 14.1], [-4.35, 4.35, 14.1], [-4.35, 6.52, 15.63], [-4.35, 10.87, 15.63], [0.0, 0.0, 17.17], [-2.17, 10.87, 17.17], [-4.35, 8.7, 17.17], [-2.17, 6.52, 17.17], [-2.17, 8.7, 18.71], [-6.52, 8.7, 18.71], [2.17, 2.17, 20.25], [-4.35, 8.7, 20.25], [-6.52, 6.52, 20.25], [-4.35, 4.35, 20.25], [-4.35, 6.52, 21.78], [-4.35, 10.87, 21.78], [0.0, 0.0, 23.32], [-2.17, 10.87, 23.32], [-4.35, 8.7, 23.32], [-2.17, 6.52, 23.32], [-2.17, 8.7, 24.86], [-6.52, 8.7, 24.86], [-6.53, 10.86, 26.35], [-4.35, 8.7, 26.42], [-2.18, 10.87, 26.39], [-4.35, 4.37, 26.4], [-4.33, 6.54, 27.96], [-4.32, 10.86, 27.93], [-4.24, 4.32, 29.51], [-6.48, 6.62, 29.41], [-4.37, 8.77, 29.65], [-2.19, 6.52, 29.43], [-6.6, 8.91, 30.9], [-4.45, 12.18, 41.2], [-6.87, 9.75, 41.2], [-0.59, 1.54, 41.27], [0.56, 2.69, 39.4], [2.62, 4.75, 39.4], [-5.66, 10.97, 39.53], [-4.55, 12.07, 37.56], [-6.77, 9.86, 37.56], [-0.59, 1.54, 37.57], [0.52, 2.62, 35.68], [2.67, 4.78, 35.68], [-5.67, 11.0, 35.68], [-4.57, 12.14, 33.75], [-6.81, 9.81, 33.79], [-0.6, 1.52, 33.69], [0.53, 2.7, 31.92], [2.65, 4.71, 31.66], [-5.68, 10.92, 32.02], [1.35, 6.38, 41.2], [-1.07, 3.96, 41.2], [-3.49, 4.44, 41.27], [-2.34, 5.59, 39.4], [-0.28, 7.65, 39.4], [0.14, 5.17, 39.53], [1.24, 6.27, 37.56], [-0.97, 4.06, 37.56], [-3.49, 4.44, 37.57], [-2.28, 5.53, 35.75], [-0.26, 7.71, 35.64], [0.19, 5.16, 35.7], [1.33, 6.27, 33.81], [-0.95, 4.02, 33.83], [-3.37, 4.4, 33.79], [-2.17, 6.3, 32.73], [-0.08, 7.76, 31.95], [0.1, 5.25, 32.05], [-1.55, 9.28, 41.2], [-3.97, 6.86, 41.2], [-6.38, 7.34, 41.27], [-5.24, 8.49, 39.4], [-3.18, 10.54, 39.4], [-2.76, 8.07, 39.53], [-1.65, 9.17, 37.56], [-3.87, 6.96, 37.56], [-6.39, 7.34, 37.57], [-5.31, 8.55, 35.73], [-3.13, 10.63, 35.62], [-2.82, 8.04, 35.66], [-1.85, 9.04, 33.73], [-4.31, 6.54, 34.3], [-6.45, 7.37, 33.64], [-4.51, 8.56, 32.59], [-3.26, 10.77, 31.75], [-2.36, 8.4, 31.43]], "largest_force_eV_per_A": 0.041}, "notes_on_the_results": {"warnings": ["Alone, the slab of NbRuSb has states deep in its gap, as a face that isn't fully reconstructed does. Its bare levels, the dipole and the work may therefore be far from a real surface's.", "The Fermi level has reached r²SCAN's own conduction band, whose carriers hold it back, so the barriers are less sure. The edges are read just behind the relaxed atoms."]}, "run_times": ["structure search with the learned potential PET-MAD and D3 (150 atoms): 258 s on 16 vCPUs (AMD EPYC).", "r²SCAN+rVV10 potentials and edges of a bulk crystal in our DFT code (3 atoms): 7 s on 16 vCPUs (Intel Xeon).", "HSE06 band edges of a bulk crystal in our DFT code (3 atoms): 9 s on 16 vCPUs (AMD EPYC).", "r²SCAN+rVV10 relaxation of a slab in our DFT code, 3 runs (54 to 150 atoms): 75 to 598 s each on 16 vCPUs (AMD EPYC, Intel Xeon).", "r²SCAN+rVV10 single point of a slab in our DFT code (150 atoms): 301 s on 60 vCPUs (AMD EPYC).", "r²SCAN+rVV10 single point of a slab in our DFT code, 2 runs (54 to 96 atoms): 59 to 216 s each on 16 vCPUs (AMD EPYC)."]}